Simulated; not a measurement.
{"property": "segregation of a dopant, solute or vacancy to a planar fault", "host": "Ru", "host_structure": "hcp", "fault": "top of the slip by 1/3[1 -1 0 0] on (0 0 0 1)", "guest": "Cu on a site of Ru", "series": ["Guests on sites of Ru at the top of the slip by 1/3[1 -1 0 0] on (0 0 0 1) in hcp Ru"], "definition": "A segregation energy is that of the cell with the guest at a site, less that with it at the reference, 9.7 Å from the fault's middle. A negative one means that the fault binds the guest. The crystal has slipped by 0.56 of the vector, where its energy is highest, so a negative one lowers the barrier to slip.", "method": "r²SCAN, with plane waves and PAW, in a fixed periodic cell of 120 sites, in which the faults lie 21 Å apart and the guest 9.4 Å from its images. The learned potential PET-MAD, which knows no charge, relaxed 15 starts, with the guest or its neighbours pushed off each site. r²SCAN relaxed every atom, from each ideal site, keeping each start's symmetry, with each atomic plane's centre held sideways. The plane waves faded out smoothly about a cutoff of 450 eV, with Gaussian smearing of 0.2 eV, and energies are taken to zero width. It was relaxed on 4×4×1 k-points, and its energy is on 7×7×2. The DFT code's search for lower electronic states ran on each final structure, on the coarser mesh, and included magnetic ones. PBEsol and RPBE repeated the main sites as single points on r²SCAN's structures, at 360 and 360 eV. The structures were scaled by 0.996 for PBEsol and 1.011 for RPBE, which brings the pure host to that functional's own volume. There is no spin–orbit coupling, and no vibration or temperature. Neighbours are listed out to 3.22 Å, or to 1.22 times the nearest one's distance if that is more.", "known_errors": "These segregation energies haven't been checked against measurements. Wider or longer cells, or denser k-meshes, moved the energies of ten substitutional solutes in nonmagnetic elemental metals by 0.005 eV (5%) on average, and at most by 0.02. Larger cells weren't tried in compounds. A search with three times the starts and no symmetry changed one of 13 cases drawn at random, none of them an interstitial, by over 0.01 eV. That was Ni in TiN, by 0.06, which can leave its site in several directions. A metal's expansion is an estimate, corrected by the finer mesh's stress and a guessed stiffness, and can differ by 0.05 Å from its relaxed structure's.", "doubts": ["Some of these results are doubtful; see the notes after them."], "segregation_energy_on_the_site_nearest_the_fault's_middle_eV": {"r2SCAN": -0.513, "PBEsol": -0.508, "RPBE": -0.485}, "agreement": "The methods agree on the sign. They span 0.028, or 6% of their mean size.", "sites": [{"height_ang": -1.15, "segregation_energy_eV": {"r2SCAN": -0.513, "PBEsol": -0.508, "RPBE": -0.485}, "r2SCAN": {"without_the_guest": {"neighbours_ang": "3 Ru at 2.618, 2 Ru at 2.673, 6 Ru at 2.704, 1 Ru at 3.219", "bader_charge_e": -0.02}, "neighbours_ang": "2 Ru at 2.627, 2 Ru at 2.639, 1 Ru at 2.670, 2 Ru at 2.706, 2 Ru at 2.739, 2 Ru at 2.745, 1 Ru at 3.186", "move_off_the_site_ang": 0.04, "bader_charge_e": 0.06, "segregation_on_the_coarser_mesh_eV": -0.455}}, {"height_ang": -3.25, "segregation_energy_eV": {"r2SCAN": 0.074, "PBEsol": 0.075, "RPBE": 0.074}, "r2SCAN": {"without_the_guest": {"neighbours_ang": "3 Ru at 2.618, 3 Ru at 2.633, 6 Ru at 2.704", "bader_charge_e": 0.02}, "neighbours_ang": "1 Ru at 2.615, 2 Ru at 2.637, 2 Ru at 2.647, 1 Ru at 2.656, 2 Ru at 2.683, 2 Ru at 2.698, 2 Ru at 2.723", "move_off_the_site_ang": 0.03, "bader_charge_e": 0.08, "segregation_on_the_coarser_mesh_eV": 0.108}}, {"height_ang": -5.37, "segregation_energy_eV": {"r2SCAN": 0.016}, "r2SCAN": {"without_the_guest": {"neighbours_ang": "3 Ru at 2.633, 3 Ru at 2.654, 6 Ru at 2.704", "bader_charge_e": 0.0}, "neighbours_ang": "5 Ru at 2.650, 1 Ru at 2.653, 2 Ru at 2.704, 4 Ru at 2.712", "move_off_the_site_ang": 0.02, "bader_charge_e": 0.07, "segregation_on_the_coarser_mesh_eV": 0.055}}, {"height_ang": -7.52, "segregation_energy_eV": {"r2SCAN": -0.086}, "r2SCAN": {"without_the_guest": {"neighbours_ang": "3 Ru at 2.643, 3 Ru at 2.654, 6 Ru at 2.704", "bader_charge_e": -0.01}, "neighbours_ang": "6 Ru at 2.658, 6 Ru at 2.712", "move_off_the_site_ang": 0.0, "bader_charge_e": 0.07, "segregation_on_the_coarser_mesh_eV": -0.077}}, {"height_ang": 9.65, "role": "the reference", "stands_at_eV": 0.0, "r2SCAN": {"without_the_guest": {"neighbours_ang": "3 Ru at 2.636, 3 Ru at 2.643, 6 Ru at 2.704", "bader_charge_e": 0.0}, "neighbours_ang": "6 Ru at 2.653, 6 Ru at 2.705", "move_off_the_site_ang": 0.01, "bader_charge_e": 0.07}}], "change_in_the_fault's_energy_for_each_percent_of_those_sites_mJ_per_m2": {"about": "It's an estimate for dilute guests spread at random, with no segregation. One part sums the energies on the 6 atomic planes of Ru nearest the fault, and is uncertain by about 13.1, from the reference alone. The other is from the fault's own stress, as each per cent changes the lattice by −0.031%, taken as alike along all axes.", "r2SCAN": -21.7, "its_parts": {"from_the_sites": -21.4, "from_the_lattice": -0.3}}, "relaxation_volume_at_the_reference_from_the_cell's_pressure_r2SCAN_ang3": -1.3, "clean_fault_r2SCAN": {"energy_mJ_per_m2": 1026, "expansion_along_the_normal_ang": 0.11, "volume_for_each_site_ang3": 13.57}, "perfect_crystal_r2SCAN": {"space_group": "P6_3/mmc (194)", "unstrained_cell_to_which_the_indices_refer": {"a_ang": 2.704, "b_ang": 2.704, "c_ang": 4.263, "alpha": 90.0, "beta": 90.0, "gamma": 120.0}, "bulk_modulus_at_fixed_shape_and_sites_GPa": 338}, "structures_r2SCAN": {"about": "The atoms are those nearest the guest, in Å from it, with z along the fault's normal.", "cell_ang": [[8.113, -4.684, 0.0], [0.0, 9.368, 0.0], [0.0, 0.874, 21.427]], "at_a_height_of_-1.15_ang": ["Cu 0.000 0.000 0.000", "Ru -1.350 0.111 2.251", "Ru 1.350 0.111 2.251", "Ru -1.342 -0.763 -2.140", "Ru 1.342 -0.763 -2.140", "Ru 0.000 1.570 -2.160", "Ru -1.364 -2.337 -0.013", "Ru 1.364 -2.337 -0.013", "Ru 1.363 2.376 -0.020", "Ru -1.363 2.376 -0.020", "Ru 2.744 0.007 -0.042", "Ru -2.744 0.007 -0.042", "Ru 0.000 -2.247 2.259", "Ru 0.000 2.435 2.253", "Ru 0.000 -3.103 -2.134", "Ru 2.692 1.567 -2.131", "Ru -2.692 1.567 -2.131", "Ru -2.708 -2.231 2.273", "Ru 2.708 -2.231 2.273", "Ru 0.000 0.013 -4.253", "Ru 2.703 2.439 2.266", "Ru -2.703 2.439 2.266", "Ru 0.000 0.886 4.359", "Ru -2.704 -3.111 -2.145", "Ru 2.704 -3.111 -2.145", "Ru -1.352 3.915 -2.144", "Ru 0.000 -4.673 -0.044", "Ru -4.054 2.349 -0.037", "Ru -1.349 -1.454 4.367", "Ru 1.349 -1.454 4.367"], "at_the_reference": ["Cu 0.000 0.000 0.000", "Ru 0.000 -1.554 -2.149", "Ru 0.000 -1.550 2.152", "Ru 1.346 0.776 -2.150", "Ru 1.343 0.775 2.153", "Ru -1.346 0.776 -2.150", "Ru -1.343 0.775 2.153", "Ru 1.351 2.344 0.006", "Ru -1.354 -2.342 0.008", "Ru 1.354 -2.342 0.008", "Ru -1.351 2.344 0.006", "Ru 2.706 -0.001 0.007", "Ru -2.706 -0.001 0.007", "Ru -2.701 -1.558 -2.119", "Ru 2.701 -1.558 -2.119", "Ru 0.000 3.118 2.123", "Ru -2.701 -1.558 2.124", "Ru 2.701 -1.558 2.124", "Ru 0.000 3.120 -2.120", "Ru 0.000 0.000 4.255", "Ru 0.000 -0.001 -4.264", "Ru -1.353 -3.905 -2.125", "Ru 1.353 -3.905 -2.125", "Ru -2.706 3.124 -2.124", "Ru 2.706 3.125 2.129", "Ru -2.706 3.125 2.129", "Ru 1.353 -3.907 2.130", "Ru 0.000 -4.682 0.007", "Ru 4.056 2.341 0.007", "Ru -4.056 2.341 0.007"]}, "notes_on_the_results": {"doubts": ["The two farthest sites differ by 0.086 eV, or 17% of the largest energy near the fault, so the reference is that uncertain."]}, "run_times": ["r²SCAN relaxation of the perfect crystal, in the DFT code (2 atoms): 19 s on 8 vCPUs (AMD EPYC).", "r²SCAN single points of the perfect crystal, in the DFT code (10 atoms): 38 s on 8 vCPUs (AMD EPYC).", "r²SCAN relaxations and single points along a slip, in the DFT code, 2 runs (10 atoms): 110 to 1,107 s each on 16 vCPUs (AMD EPYC).", "a search of a guest's sites and forms on the learned potential PET-MAD (120 atoms): 62 s on 16 vCPUs (AMD EPYC).", "r²SCAN runs of the wide cell without a guest, in the DFT code, 2 runs (120 atoms): 190 to 1,197 s each on 16 vCPUs (AMD EPYC).", "r²SCAN relaxation and single point of a guest at one site, in the DFT code, 5 runs (120 atoms): 2,404 to 3,272 s each on 16 vCPUs (AMD EPYC).", "PBEsol search for the perfect crystal's volume, in the DFT code (2 atoms): 7 s on 8 vCPUs (AMD EPYC).", "PBEsol single points on r²SCAN's structures, in the DFT code, 3 runs (120 atoms): 913 to 1,075 s each on 16 vCPUs (AMD EPYC).", "RPBE search for the perfect crystal's volume, in the DFT code (2 atoms): 9 s on 8 vCPUs (AMD EPYC).", "RPBE single points on r²SCAN's structures, in the DFT code, 3 runs (120 atoms): 889 to 1,017 s each on 16 vCPUs (AMD EPYC)."]}